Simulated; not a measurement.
{"title": "Ordered monolayers of R–SiMe₂(NMe₂) (R = butyl) on hydroxylated monoclinic HfO₂(-111), with 2.3 terminal OH and 2.3 bridging OH per nm²", "method": "Plane-wave PAW DFT in VASP 6.6.1, at 0 K with no vibrations. rev-vdW-DF2 relaxed the structures, and r²SCAN+rVV10, optB88-vdW and BEEF-vdW are single points on those. The three vdW-DFs use VASP's recommended PAW datasets at 500 eV, and r²SCAN+rVV10 harder ones at 600 eV. The single points have real-space projectors, a dipole correction and on a metal a finer mesh of k-points than the relaxations. Smearing is Gaussian, of 0.15 eV on a metal and otherwise 0.03, and energies are extrapolated to none. At each density, rigid molecules with extended chains were packed from random starts, the learned potential PET-MAD-S with D3 relaxed and varied the best of those, and DFT relaxed the lowest few. The free molecule is the lowest of up to four conformers, with its chain extended. Where a layer seemed to lie too high it had a further start, which was built from a like layer with another tail or on a like face, or came from a longer search on the potential.", "known_errors": "This kind of calculation missed our marks against measured monolayers, each of which was compared at its measured density, or else at the one with the lowest energy per molecule. For 33 layers the change of work function was off by 0.5 to 0.6 eV (69 to 87%, by the functional), mostly too negative, which is about as poor as guessing one value. Only 8 of those were measured from a clean face, and there rev-vdW-DF2 was off by 0.4 eV (56%). The tilts of 22 were off by 23° (109%), mostly too large. The thicknesses of 13 were off by 18%, and the densities of 18 by 19%, both mostly too small. The energies are unchecked. A second, harder search of 55 random layers found a packing over 0.1 eV lower for 3 of them, by up to 0.3 eV (16%). It moved their changes of work function, which depend strongly on the packing, by about 0.14 eV (12%) on average, and by up to 1.6 eV. Finer k-points moved 16 layers' energies by at most 0.02 eV (0.3% on average). The layer is a perfect crystal with at most three molecules in its cell, on a flat face. So small a cell can space the heads unevenly, which overstates a layer's crowding. A real layer has disordered chains, domains and pinholes, and may rebuild the face, as thiolates do on Cu, Ag and Au by binding adatoms. The search started from the stated form of the head, with acidic protons free to move, so another form may be lower. No barrier to forming the layer, or to its falling apart, was calculated. The energies leave out the entropy that a gas loses on binding, and any solvent, so they don't by themselves say which density forms. ", "face": {"name": "hydroxylated monoclinic HfO₂(-111), with 2.3 terminal OH and 2.3 bridging OH per nm²", "made": "The slab was cut from the bulk crystal, with 3 trilayers, of which the lowest is held. Water was split on it, at places that were sought with the learned potential PET-MAD and ranked in r²SCAN+rVV10. Its back has the same ending, which is held too. It keeps the lattice constants of r²SCAN+rVV10, and was relaxed again in each layer's own cell.", "caveat": "A terminal OH can lean over to bridge two Hf at almost no change of energy, so an adsorbate can move it. On the like face of ZrO₂ every OH is bridging."}, "molecule": {"formula": "C₈H₂₁NSi", "smiles": "CN(C)[Si](C)(C)CCCC", "R": "butyl"}, "equation": "O–H* + R–SiMe₂(NMe₂) → O–SiMe₂R* + HNMe₂", "notation": "* marks what is on the face, and a negative energy is downhill from the clean face and the gas. A tilt is from the face's normal, and the thickness runs from the clean face's highest atom to each molecule's highest, both other than H, and is averaged over the cell's molecules. The change of work function is that of the vacuum level over the face, against that under the slab. It leaves out band bending.", "layers": [{"molecules_per_nm²": 2.29, "area_per_molecule_Å²": 43.7, "molecules_in_the_cell": 1, "k_points": "3×3", "energy_of_the_equation_per_molecule_eV": {"rev-vdW-DF2": -1.18, "r²SCAN+rVV10": -1.28, "optB88-vdW": -1.42, "BEEF-vdW": -1.11}, "energy_per_area_in_rev-vdW-DF2_eV_per_nm²": -2.7, "change_of_work_function_eV": {"rev-vdW-DF2": -0.35, "r²SCAN+rVV10": -0.33, "optB88-vdW": -0.34, "BEEF-vdW": -0.32}, "tilt_of_each_tail_degrees": [64], "thickness_Å": 4.4, "gauche_bonds_within_the_cell's_tails": 0, "each_molecule's_bonds_to_the_face_Å": ["Si–O 1.66"], "packings_relaxed_with_the_potential": 68, "DFT's_other_packings_above_it_eV_per_molecule": [0.01, 0.08, 0.13]}], "structure_of_one_layer": {"molecules_per_nm²": 2.29, "cell_Å": [[6.265, 3.678, 0.0], [-5.605, 3.678, 0.0], [0.0, 0.0, 42.0]], "atoms_Å": ["O 0.93 4.41 1.55 held", "H 0.15 4.44 1.00 held", "O -4.04 3.06 2.19 held", "H 1.71 6.00 1.79 held", "O 4.99 4.11 2.72 held", "O -1.43 4.20 2.89 held", "Hf -2.37 2.31 3.26 held", "O 1.74 1.99 3.31 held", "Hf 3.76 2.56 3.47 held", "Hf 0.65 3.84 3.48 held", "O 2.65 4.37 3.53 held", "Hf 0.51 0.41 3.79 held", "O 0.21 5.79 4.19 held", "O -0.56 2.25 4.38 held", "O -3.37 3.20 4.73 held", "O 3.70 2.77 5.44", "O 1.01 3.83 5.79", "O 0.20 0.30 5.94", "Hf -0.12 5.66 6.30", "Hf -0.27 2.28 6.55", "O -1.38 4.09 6.62", "Hf -3.36 3.49 6.76", "O -2.25 1.68 6.69", "Hf 2.75 3.79 7.00", "O 1.77 1.79 7.35", "O 1.63 5.62 7.52", "O 4.55 3.00 7.86", "O -0.27 2.55 8.58", "O -3.08 3.53 8.92", "O 2.41 3.65 9.11", "Hf 1.46 1.68 9.51", "O -0.01 5.07 9.77", "Hf 1.99 5.60 9.83", "Hf 4.49 3.21 9.84", "O -5.36 3.77 10.05", "Hf -1.27 3.47 10.04", "O -2.19 1.57 10.34", "O -2.35 5.33 10.58", "O 0.41 2.71 11.12", "H 0.94 3.48 11.51", "O 1.81 5.00 11.76", "Si 2.72 5.08 13.15", "C 3.45 6.82 13.34", "C 4.12 3.81 13.12", "C 1.59 4.67 14.60", "C 1.30 3.17 14.75", "C 0.38 2.83 15.92", "C 0.24 1.32 16.13", "H 4.42 6.91 12.82", "H 2.77 7.59 12.95", "H 3.64 7.05 14.40", "H 5.00 4.18 12.56", "H 4.46 3.57 14.14", "H 3.78 2.85 12.68", "H 2.06 5.05 15.53", "H 0.65 5.23 14.48", "H 2.25 2.62 14.89", "H 0.86 2.77 13.82", "H 0.77 3.30 16.84", "H -0.62 3.28 15.74", "H 1.21 0.87 16.41", "H -0.10 0.82 15.21", "H -0.48 1.08 16.93"]}, "run_times": ["rev-vdW-DF2 relaxation of a molecule in VASP, with the learned potential PET-MAD-S choosing the steps, 4 runs (31 atoms): 263 to 441 s each on 32 vCPUs (AMD EPYC, Intel Xeon).", "single points of a molecule in VASP, in rev-vdW-DF2, optB88-vdW, BEEF-vdW (31 atoms): 317 s on 32 vCPUs (AMD EPYC).", "single points of a molecule in VASP, in r²SCAN+rVV10 (31 atoms): 409 s on 32 vCPUs (AMD EPYC).", "rev-vdW-DF2 relaxation of a molecule in VASP, with the learned potential PET-MAD-S choosing the steps (10 atoms): 458 s on 8 vCPUs (AMD EPYC).", "single points of a molecule in VASP, in rev-vdW-DF2, optB88-vdW, BEEF-vdW (10 atoms): 708 s on 8 vCPUs (AMD EPYC).", "single points of a molecule in VASP, in r²SCAN+rVV10 (10 atoms): 599 s on 8 vCPUs (AMD EPYC).", "search over packings with the learned potential PET-MAD-S and D3 (63 atoms): 325 s on 16 vCPUs (Intel Xeon).", "rev-vdW-DF2 relaxation in VASP, with the learned potential PET-MAD-S choosing the steps, 4 runs (63 atoms): 311 to 1,566 s each on 32 vCPUs (AMD EPYC, Intel Xeon).", "rev-vdW-DF2 relaxation in VASP, with the learned potential PET-MAD-S choosing the steps, 2 runs (42 atoms): 573 to 855 s each on 16 vCPUs (AMD EPYC).", "single points in VASP, in rev-vdW-DF2, optB88-vdW, BEEF-vdW (63 atoms): 550 s on 32 vCPUs (Intel Xeon).", "single points in VASP, in r²SCAN+rVV10, 2 runs (42 to 63 atoms): 518 to 904 s each on 32 vCPUs (AMD EPYC, Intel Xeon).", "single points in VASP, in rev-vdW-DF2, with spin (63 atoms): 373 s on 32 vCPUs (AMD EPYC).", "single points in VASP, in rev-vdW-DF2, optB88-vdW, BEEF-vdW (42 atoms): 695 s on 16 vCPUs (AMD EPYC)."]}